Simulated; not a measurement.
{"property": "nucleation of a metal on a surface: a small cluster, flat against heaped", "metal": "Mg", "atoms": 5, "substrate": "bare monoclinic HfO₂(-111)", "series": ["Mg clusters on bare monoclinic HfO₂(-111), by the number of atoms", "Clusters of 5 atoms on bare monoclinic HfO₂(-111), by the metal", "Clusters of 5 Mg atoms, by the substrate"], "slab": "The slab was cut from the bulk crystal, with 3 trilayers, of which the lowest is held. Its back is bare and relaxed. Its cell has 108 atoms.", "method": "Plane-wave PAW DFT, with a dipole correction, a 2×2 k-mesh and 0.03 eV of Gaussian smearing, from which the energies are extrapolated to none. r²SCAN+rVV10 (cutoff 570 eV) chose the structures. PBEsol (510 eV) and rev-vdW-DF2 (510 eV) relaxed those again wherever they give a value, with no wider search. All are on r²SCAN+rVV10's lattice. In the DFT code each final energy had a search for lower electronic states with collinear spins, which doesn't try every magnetic order. There is no spin–orbit, zero-point or thermal term, and no vibrations were calculated. The free atom is in each method's lowest state, which needn't be the real atom's.", "search": "The learned potentials PET-MAD-S v1.6.0 and PET-OMat-S v1.0.0 (with D3) and a third one relaxed 470 random, grown and altered starts, and any that split or came within 4.3 Å of its periodic image was dropped. r²SCAN+rVV10 at 450 eV on a 1×1 k-mesh shifted off Γ began to relax 33 of their low structures, and went on with 12, of which 7 had the full settings. A potential also chose some of the relaxations' steps, but every structure here ends on DFT's own forces (at most 0.06 eV/Å, or 0.08 in the other relaxed methods).", "definitions": "A cluster is heaped if an atom sits on top of others, or stands over 1.2 Å above one and clearly further from the slab, so an upright one counts. Any other is called flat, and can be tilted, puckered or even three-dimensional. Either may be a saddle. One under which a bond of the slab has parted counts apart, as reacted. Reactions, alloying and defects weren't searched for. But for their difference, the energies are of the lower of flat and heaped, and a positive binding is a gain.", "known_errors": "This method missed our own marks against measurements. In r²SCAN+rVV10, dimers' binding on metals had a median error of 47% (0.09 eV; always guessing the measured median gives 34%), too strong in 6 of 14, with the right sign in 10 of 11 changes over 0.1 eV. Lone atoms' binding, nearly all on metals, had a median error of 26% (0.53 eV; always guessing the measured median gives 15%), too strong in 21 of 26, with the right sign in 48 of 62 changes over 0.1 eV. Whether the flat cluster of six is the lower gave the observed wetting in 50 of 59 pairs, and wrongly said 'wets' in 9 and 'does not wet' in 0, while guessing that metals alone are wetted gets 50. No nitride, silica or passivated face was among these. A search of twice the effort from another seed, on 25 random pairs of this sort, ended over 0.1 eV lower for 8 of 129 structures and as much higher for 1 (by at most 1.2 eV, or 11% of that one's binding against free atoms). It found 6 forms that the first hadn't, and missed 3. With a denser mesh (and a metal one layer thicker) or a wider sheet, the binding per atom of 12 clusters of four against free atoms moved by at most 0.09 eV (2%). Heaped less flat moved by at most 0.11 eV (10% of its mean size), but for one case whose new search missed the lowest heap, by 2.0 eV.", "doubts": ["Some of these results are doubtful; see the notes after them."], "energies_eV": {"heaped less flat, for the whole cluster (positive if flat is lower)": {"r²SCAN+rVV10": 0.04}, "binding per atom, against lone adatoms": {"r²SCAN+rVV10": 0.29, "PBEsol": 0.34, "rev-vdW-DF2": 0.22}, "binding of the last atom, against a lone adatom": {"r²SCAN+rVV10": 0.41, "PBEsol": 0.62, "rev-vdW-DF2": 0.44}, "energy per atom over the bulk metal": {"r²SCAN+rVV10": 0.53, "PBEsol": 0.52, "rev-vdW-DF2": 0.38}, "binding per atom, against free atoms": {"r²SCAN+rVV10": 1.28, "PBEsol": 1.19, "rev-vdW-DF2": 0.99}, "binding against two clusters, of 3 and 2 atoms": {"r²SCAN+rVV10": 0.52, "PBEsol": 0.82, "rev-vdW-DF2": 0.74}}, "agreement_on_the_sign": {"binding per atom, against lone adatoms": "all 3 methods agree"}, "changes_of_form": ["In PBEsol the heaped cluster became flat.", "In rev-vdW-DF2 the heaped cluster became flat."], "structures_in_r²SCAN+rVV10": {"surface_cell_ang": [[11.87, 0.0], [-4.94, 11.03]], "flat": {"shape": "planar", "raised_atoms": 0, "distances_between_neighbours_ang": [2.87, 3.01, 3.02, 3.58], "each_atom's_nearest_in_the_slab_ang": ["O 2.03, O 2.30", "O 2.17", "O 1.94", "O 2.32", "O 2.01, O 2.11"], "heights_over_the_clean_slab's_highest_atom_but_H_ang": [1.04, 1.41, 1.02, 1.36, 1.19], "largest_move_of_a_slab_atom_but_H_ang": 0.44, "atoms'_Hirshfeld_moments_muB": [0.0, 0.1, 0.0, 0.0, 0.0], "moment_of_the_cell_muB": 0.0, "highest_filled_and_lowest_empty_level_on_the_mesh_from_the_vacuum_eV": [-3.56, -2.82], "binding_within_the_cluster_lifted_off_and_frozen_eV": 0.6, "binding_of_that_frozen_cluster_to_the_slab_eV": 5.82, "distance_to_its_periodic_image_ang": 4.7, "atoms_from_its_middle_ang": ["Mg 0.72 1.67 -0.17", "Mg 3.12 -0.96 0.21", "Mg -3.72 0.35 -0.18", "Mg -2.10 2.69 0.15", "Mg 1.98 -3.75 -0.01"], "nearest_slab_atoms_ang": ["O -5.32 -0.15 -1.17", "O 0.33 -3.85 -1.16", "O 0.97 3.42 -1.18", "O 3.07 -4.65 -1.58", "O 3.88 -1.22 -1.80", "O -2.62 -1.11 -1.51", "O 0.73 1.05 -2.38", "O -1.63 2.47 -2.11", "Hf -4.34 -1.04 -2.77", "O -3.36 0.89 -3.11", "Hf 1.32 -4.72 -2.78", "Hf 1.85 -0.74 -2.56", "Hf 2.00 2.69 -2.76", "Hf -3.69 2.94 -2.48", "Hf -0.66 4.41 -2.02", "Hf -1.32 0.44 -2.28", "O 2.29 -2.73 -3.15", "Hf 4.92 0.78 -2.07", "Hf 4.35 -3.19 -2.36"]}, "heaped": {"shape": "three-dimensional", "raised_atoms": 1, "distances_between_neighbours_ang": [2.87, 2.88, 2.9, 2.92, 3.13, 3.3], "each_atom's_nearest_in_the_slab_ang": ["O 2.95, Hf 3.17", "O 1.93", "O 1.96", "O 3.40", "O 1.97, O 2.19"], "heights_over_the_clean_slab's_highest_atom_but_H_ang": [1.75, 1.35, 1.32, 2.23, 0.94], "largest_move_of_a_slab_atom_but_H_ang": 0.37, "atoms'_Hirshfeld_moments_muB": [0.1, 0.0, -0.1, -0.1, 0.0], "moment_of_the_cell_muB": 0.0, "highest_filled_and_lowest_empty_level_on_the_mesh_from_the_vacuum_eV": [-3.65, -2.93], "binding_within_the_cluster_lifted_off_and_frozen_eV": 1.15, "binding_of_that_frozen_cluster_to_the_slab_eV": 5.24, "distance_to_its_periodic_image_ang": 6.0, "atoms_from_its_middle_ang": ["Mg 0.86 0.28 0.24", "Mg -0.73 -2.13 -0.17", "Mg 3.57 -0.60 -0.20", "Mg -2.39 0.07 0.71", "Mg -1.30 2.39 -0.58"], "nearest_slab_atoms_ang": ["O -1.67 -3.16 -1.51", "O 4.55 0.52 -1.47", "O -1.08 4.12 -1.49", "O -1.23 1.78 -2.68", "O 2.04 -0.49 -2.35", "O 4.44 -1.96 -2.59", "Hf 0.07 3.40 -3.07", "O -3.80 3.29 -2.05", "Hf -3.25 1.12 -2.61", "Hf 2.96 1.51 -2.40", "O -2.03 -0.63 -2.59", "Hf -0.03 -0.05 -2.78", "O 1.17 -4.12 -1.96", "Hf 2.39 -2.53 -2.61"]}}, "lone_adatom": {"binding_against_the_free_atom_eV": {"r²SCAN+rVV10": 0.99, "PBEsol": 0.85, "rev-vdW-DF2": 0.77}, "in_r²SCAN+rVV10": {"each_atom's_nearest_in_the_slab_ang": ["O 1.98"], "heights_over_the_clean_slab's_highest_atom_but_H_ang": [1.23], "largest_move_of_a_slab_atom_but_H_ang": 0.27, "bader_charge_e": 0.5, "atoms'_Hirshfeld_moments_muB": [0.0], "moment_of_the_cell_muB": 0.0, "highest_filled_and_lowest_empty_level_on_the_mesh_from_the_vacuum_eV": [-4.23, -2.4]}}, "free_atom's_unpaired_electrons": {"r²SCAN+rVV10": 0.0, "PBEsol": 0.0, "rev-vdW-DF2": 0.0, "HSE06+D3(BJ)": 0.0}, "bulk_metal_cohesive_energy_eV": {"r²SCAN+rVV10": 1.82, "PBEsol": 1.72, "rev-vdW-DF2": 1.37}, "clean_slab_in_r²SCAN+rVV10": {"band_edges_from_the_vacuum_on_a_2x2_mesh_through_Gamma_eV": [-6.84, -2.35]}, "other_runs": "Those of the lone adatom, the clean slab and the other references are in this pair's record of two atoms, and each smaller cluster's in its own.", "notes_on_the_results": {"doubts": ["With 1 Mg a reacted structure lies lower in r²SCAN+rVV10, so the intact ones that the energies use are only metastable."]}, "run_times": ["relaxations with a learned potential, and not DFT, 5 runs (113 atoms): 1 to 20 s each on one shared H100.", "search for a cluster's structures on the learned potential PET-MAD-S v1.6.0 (113 atoms): 804 s on 8 vCPUs (AMD EPYC).", "search for a cluster's structures on the learned potential PET-OMat-S v1.0.0 (113 atoms): 471 s on 8 vCPUs (Intel Xeon).", "r²SCAN+rVV10 points of a first look at a cluster, in the DFT code, 12 runs (113 atoms): 342 to 1,769 s each on 8 vCPUs (AMD EPYC 9755, Intel Xeon).", "r²SCAN+rVV10 points of a first look at a cluster (first steps chosen on PET-MAD-S v1.6.0, corrected to them), in the DFT code, 10 runs (113 atoms): 331 to 978 s each on 8 vCPUs (AMD EPYC, AMD EPYC 9755, Intel Xeon).", "r²SCAN+rVV10 points of a first look at a cluster (first steps chosen on PET-OMat-S v1.0.0, corrected to them), in the DFT code, 11 runs (113 atoms): 379 to 1,388 s each on 8 vCPUs (AMD EPYC, AMD EPYC 9755, Intel Xeon).", "r²SCAN+rVV10 points that relax a cluster, in the DFT code, 5 runs (113 atoms): 106 to 1,628 s each on 8 vCPUs (AMD EPYC, AMD EPYC 9755, Intel Xeon).", "r²SCAN+rVV10 points that relax a cluster (first steps chosen on PET-MAD-S v1.6.0, corrected to them), in the DFT code, 5 runs (113 atoms): 595 to 1,467 s each on 8 vCPUs (AMD EPYC, AMD EPYC 9755).", "r²SCAN+rVV10 points that relax a cluster (first steps chosen on PET-OMat-S v1.0.0, corrected to them), in the DFT code, 2 runs (113 atoms): 896 to 1,040 s each on 8 vCPUs (AMD EPYC 9755, Intel Xeon).", "r²SCAN+rVV10 points that relax a cluster, with the search for lower states, in the DFT code, 5 runs (113 atoms): 1,463 to 10,845 s each on 16 vCPUs (AMD EPYC, Intel Xeon).", "r²SCAN+rVV10 points that relax a cluster, with the search for lower states (first steps chosen on PET-OMat-S v1.0.0, corrected to them), in the DFT code (113 atoms): 3,849 s on 16 vCPUs (AMD EPYC).", "r²SCAN+rVV10 points that relax a cluster, with the search for lower states (first steps chosen on PET-MAD-S v1.6.0, corrected to them), in the DFT code (113 atoms): 1,824 s on 16 vCPUs (AMD EPYC).", "PBEsol points that relax a cluster, with the search for lower states, in the DFT code (113 atoms): 1,098 s on 16 vCPUs (Intel Xeon).", "rev-vdW-DF2 points that relax a cluster, with the search for lower states, in the DFT code (113 atoms): 1,735 s on 16 vCPUs (Intel Xeon).", "r²SCAN+rVV10 single points of a cluster lifted off its slab, with the search for lower states, in the DFT code, 2 runs (5 atoms): 518 to 827 s each on 8 vCPUs (Intel Xeon).", "PBEsol points that relax a cluster, with the search for lower states (first steps chosen on PET-OMat-S v1.0.0, corrected to them), in the DFT code (113 atoms): 1,718 s on 16 vCPUs (Intel Xeon).", "rev-vdW-DF2 points that relax a cluster, with the search for lower states (first steps chosen on PET-OMat-S v1.0.0, corrected to them), in the DFT code (113 atoms): 1,071 s on 16 vCPUs (Intel Xeon)."]}